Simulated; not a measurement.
{"series": "3 layers of MoSe₂, stacked as AbA CaC AbA", "what_changes": "the vertical field", "about": "These values are gathered from the members' own records, and the series may have further members that aren't given here. A pair of members is compared in the methods that have both. The methods disagree on it if two put it in opposite orders, each by more than any stated margin, and it's otherwise too close to tell if one is within that margin. Signs are counted likewise. A percentage is null where the mean size is within the margin. Agreement between methods doesn't show that they're right.", "quantities": [{"quantity": "the gap in the stack, in eV", "methods_and_checks": ["Plane-wave PAW DFT in VASP, for free-standing layers with static nuclei, each in its method's own structure. Any values in HSE06 or the RPA are instead single points on the r²SCAN+rVV10 structures. Each layer's type of structure is assumed, and it may never have been made in that form. A stacking's letters are its planes' sites from the bottom, with capitals for the anions and a space between layers. A step is the electrostatic potential in the vacuum above less that below. The response to a field wasn't checked against measurements. The atoms are held."], "members": [{"member": "−2 V/nm", "r²SCAN+rVV10": 1.056, "rev-vdW-DF2": 0.947, "LDA": 0.889, "HSE06": 1.433}, {"member": "−1 V/nm", "r²SCAN+rVV10": 1.178, "rev-vdW-DF2": 0.999, "LDA": 0.925}, {"member": "−0.4 V/nm", "r²SCAN+rVV10": 1.201, "rev-vdW-DF2": 1.015, "LDA": 0.936}, {"member": "0 V/nm", "r²SCAN+rVV10": 1.205, "rev-vdW-DF2": 1.018, "LDA": 0.938, "HSE06": 1.627}, {"member": "+0.4 V/nm", "r²SCAN+rVV10": 1.201, "rev-vdW-DF2": 1.015, "LDA": 0.936}, {"member": "+1 V/nm", "r²SCAN+rVV10": 1.178, "rev-vdW-DF2": 0.999, "LDA": 0.925}, {"member": "+2 V/nm", "r²SCAN+rVV10": 1.057, "rev-vdW-DF2": 0.947, "LDA": 0.889, "HSE06": 1.433}], "agreement": {"margin": 0.003, "all methods": {"on_each_member's_sign": {"agree": 7, "disagree": 0}, "on_each_pair's_order": {"agree": 16, "disagree": 0, "too_close_to_tell": 5}}, "rev-vdW-DF2 against r²SCAN+rVV10": {"on_each_member's_sign": {"agree": 7, "disagree": 0}, "on_each_pair's_order": {"agree": 16, "disagree": 0, "too_close_to_tell": 5}, "mean_difference": -0.162, "mean_absolute_difference_as_percent_of_the_mean_size": 14.1, "mean_absolute_difference_in_changes_between_members_as_percent_of_their_mean_size": 51.8}, "LDA against r²SCAN+rVV10": {"on_each_member's_sign": {"agree": 7, "disagree": 0}, "on_each_pair's_order": {"agree": 16, "disagree": 0, "too_close_to_tell": 5}, "mean_difference": -0.234, "mean_absolute_difference_as_percent_of_the_mean_size": 20.3, "mean_absolute_difference_in_changes_between_members_as_percent_of_their_mean_size": 66.8}, "HSE06 against r²SCAN+rVV10": {"on_each_member's_sign": {"agree": 3, "disagree": 0}, "on_each_pair's_order": {"agree": 2, "disagree": 0, "too_close_to_tell": 1}, "mean_difference": 0.392, "mean_absolute_difference_as_percent_of_the_mean_size": 35.4, "mean_absolute_difference_in_changes_between_members_as_percent_of_their_mean_size": 30.9}}}]}